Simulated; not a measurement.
{"interface": "coincidence interface of Si-terminated CoSi2(111) with N-terminated WC-type TaN(0001)", "series": ["Clean interfaces of Si-terminated CoSi2(111) with liners and caps", "Clean interfaces of conductors with N-terminated WC-type TaN(0001)"], "method": "Plane-wave PAW r²SCAN in our DFT code, at 0 K, with a smooth cutoff centred on 510 eV. The cell is a superlattice of 189 atoms and 86 Å², with no vacuum. The wire, CoSi2, has its own lattice, and its partner is strained to fit. The atoms and the period were relaxed with 3×3 k-points in the plane and 0.25 eV of Gaussian smearing. The works are from single points with 4×4 k-points and 0.2 eV, extrapolated to no smearing, each with a search for lower electronic states, magnetic ones included. The superlattice's k-points are staggered along z on purpose, for which our DFT code can warn of an asymmetric mesh. A parted cell has 13 Å of vacuum and a dipole correction, and was shaken and relaxed, with the atoms at the superlattice's second interface held. No reconstruction of a bare face was searched for. r²SCAN+rVV10, PBEsol and RPBE are single points on those structures, scaled to their own volumes of CoSi2.", "search": "The learned potentials PET-MAD-XS and PET-MAD proposed forms of a slab, in three independent searches. They made 88 relaxations and 160 short anneals, over translations of one crystal and over the number of CoSi2 formula units at the interface. DFT's low forms then had 8 anneals of 20 ps on another learned potential. The orientation and the partner's termination were chosen, and not searched. The interface was kept sharp, so mixing and reaction weren't tried. The wire's termination was chosen too, and it kept its formula, though a real interface may be richer in one of its elements. r²SCAN relaxed 15 of the forms. The lowest (on the finer mesh, where several were close), or a more symmetric one within 0.03 eV of it, was closed into the superlattice, whose second interface is as cut. That was relaxed again when shaken. Nothing there was over 0.05 eV lower.", "known_errors": "On the same structures of nine interfaces with small repeats and no magnetic metal, two of them with compound wires, VASP's r²SCAN (with rVV10 for one), on other k-points, gave works of separation within 0.05 J/m², and within 1.4%, of our DFT code's. In 12 interfaces with elemental wires that were drawn at random, and in five on SiO2, further anneals of twice the length, from another seed, found no form over 0.05 eV lower. No conductor's thickness was tested. A real liner is often amorphous, off its formula, oxidised or mixed with the wire, and a small cell has no widely spaced misfit dislocations.", "lab_check": "This sort missed its lab check, of works of adhesion. Differences between pairs were off by 1.35 J/m², or 143% of their measured size. Ours was the weakest of the one to three interfaces that we calculated for a pair. Those are at 0 K, and their bare faces can be far more reactive than real ones, while most measurements were made hot.", "doubts": ["Some of these results are doubtful; see the notes after them."], "works": {"about": "The work of adhesion parts the two materials, and leaves a perfect face of CoSi2, for which any atoms come from or go to its bulk. Where the interface had moved the partner's atoms far, its face was also relaxed as cut, and the lower one counts. The work of separation leaves each face with the atoms that it had at the interface, in the nearest minimum, which needn't be their lowest. The last work parts the wire itself, and leaves its 21 nearest atoms in the cell on the partner, in the nearest minimum.", "work_of_parting_within_the_wire_J_m2": {"r²SCAN": 3.07, "r²SCAN+rVV10": 3.58, "PBEsol": 3.22, "RPBE": 2.41}}, "r²SCAN": {"surface_cells_of_wire_and_partner": [7, 12], "angle_between_their_shortest_lattice_vectors_deg": 10.9, "wire_strain_percent": 0, "partner_principal_strains_percent": [-2.2, -2.2], "wire_thickness_A": 15.2, "partner_thickness_A": 9.9, "wire_atoms_in_a_full_layer": 21, "wire_atoms_added_at_the_interface": 0, "wires_outer_layers": [{"atoms": 21, "spacing_from_the_partners_first_layer_A": 2.14}], "pairs_across_the_interface": {"Co-N": {"shortest_A": 2.03, "within_2.36_A": {"pairs_per_nm2": 7.0, "mean_A": 2.12}}, "Co-Ta": {"shortest_A": 3.08, "within_3.55_A": {"pairs_per_nm2": 3.5, "mean_A": 3.29}}, "Si-N": {"shortest_A": 1.7, "within_2.18_A": {"pairs_per_nm2": 14.0, "mean_A": 1.8}}, "Si-Ta": {"shortest_A": 2.53, "within_3.37_A": {"pairs_per_nm2": 12.8, "mean_A": 3.0}}}, "a_layer_of_the_wire": "It has 3 planes, over which its values are means. The outermost plane is 1.38 Å from the partner's first layer.", "layers": {"the wire's first layer": {"Co": {"atoms": 7, "bader_charge_e": -0.71, "range_of_heights_A": 1.12}, "Si": {"atoms": 14, "bader_charge_e": 1.05, "range_of_heights_A": 2.22}}, "the partner's first layer": {"N": {"atoms": 12, "bader_charge_e": -1.8, "range_of_heights_A": 0.27}}, "the wire's middle": {"Co": {"atoms": 7, "bader_charge_e": -1.14}, "Si": {"atoms": 14, "bader_charge_e": 0.56}}, "the partner's middle": {"N": {"atoms": 24, "bader_charge_e": -1.66}, "Ta": {"atoms": 12, "bader_charge_e": 1.7}}}, "work_functions_of_the_bare_faces_eV": {"wire": 5.21, "partner, as strained": 6.5}, "sum_of_the_sizes_of_the_atoms_moments_muB": {"joined": 0.0, "parted between the materials": 0.0, "parted within the wire": 2.6}, "with_more_or_fewer_of_the_wires_atoms": {"about": "These are on the relaxations' mesh, with atoms taken from or given to bulk CoSi2. The search's slabs have only about 8 Å of the wire, with a free face, and could slide and rebuild.", "lowest_slab_found_by_atoms_added_eV": {"-3": 3.21, "0": 0.0, "+3": 1.8}}}, "structure": {"about": "The superlattice's repeat, relaxed in r²SCAN, in Å. The interface is at z = 12.53, with the wire below it, and x is the wire's [-101].", "cell": [[9.396, 3.255, 0.0], [-7.517, 6.51, 0.0], [-0.775, 0.227, 25.058]], "atoms": ["Si -1.387 6.022 0.988", "Si -5.215 6.060 0.994", "Si 2.337 6.043 1.035", "Si 0.405 9.247 1.049", "Si 4.201 2.784 1.095", "Si 0.467 2.770 1.110", "Si 6.060 5.918 1.457", "Co -3.296 4.906 1.698", "Co 2.321 8.216 1.768", "Co 0.454 4.951 1.785", "Co 2.345 1.664 1.870", "Co -1.466 8.157 1.873", "Co -1.408 1.628 1.903", "Co 4.151 4.911 1.940", "Si 0.453 7.110 2.585", "Si -3.324 7.058 2.631", "Si 4.172 7.138 2.631", "Si -1.397 3.850 2.634", "Si 0.478 0.584 2.663", "Si 2.283 3.828 2.668", "Si 6.071 3.782 2.710", "Si -3.306 4.911 4.091", "Si 2.339 8.203 4.119", "Si 0.446 4.913 4.122", "Si 2.313 1.667 4.172", "Si -1.451 8.176 4.176", "Si -1.443 1.630 4.204", "Si 4.174 4.916 4.223", "Co 0.475 7.101 4.858", "Co 4.219 7.122 4.919", "Co -3.343 7.076 4.920", "Co -1.432 3.799 4.925", "Co 2.291 3.817 4.973", "Co 0.452 0.587 4.985", "Co 6.048 3.833 5.001", "Si -1.414 6.009 5.544", "Si 2.332 6.015 5.669", "Si 0.436 9.257 5.685", "Si 6.069 5.999 5.751", "Si 4.176 2.743 5.752", "Si -5.210 6.007 5.761", "Si 0.443 2.731 5.787", "Si 0.499 7.132 7.144", "Si 4.174 7.088 7.195", "Si -3.374 7.151 7.196", "Si -1.417 3.754 7.200", "Si 2.320 3.796 7.249", "Si 0.432 0.586 7.285", "Si 6.035 3.836 7.288", "Co -1.408 6.048 7.775", "Co 2.370 5.990 7.977", "Co 0.424 9.257 7.987", "Co 4.146 2.734 8.137", "Co 6.030 6.018 8.146", "Co -5.231 5.985 8.166", "Co 0.439 2.740 8.236", "Si -3.229 4.987 8.326", "Si 0.436 4.996 8.474", "Si -1.468 8.130 8.748", "Si 2.242 8.100 8.832", "Si -1.478 1.603 8.860", "Si 4.140 4.868 8.907", "Si 2.323 1.631 8.965", "Si -1.514 5.855 10.051", "Si 0.327 9.140 10.207", "Si 2.234 5.834 10.263", "Si 5.992 5.717 10.393", "Co -3.523 4.740 10.417", "Si -5.478 6.008 10.419", "Si 4.153 2.661 10.434", "Si 0.428 2.321 10.515", "Co 0.327 4.531 10.585", "Co -1.449 7.980 11.059", "Co 1.978 7.924 11.180", "Co -1.532 1.402 11.194", "Co 4.082 4.931 11.405", "Co 2.427 1.535 11.537", "Si -1.710 3.757 11.565", "Si -3.274 6.656 11.583", "Si 4.143 7.172 11.636", "Si 0.186 6.472 11.673", "Si 5.993 3.625 11.974", "Si 1.883 3.832 12.184", "Si -7.465 6.619 12.273", "N -1.292 8.748 13.100", "N 5.286 4.772 13.148", "N 1.605 8.253 13.154", "N -1.214 1.055 13.169", "N -6.060 7.091 13.185", "N 3.225 2.703 13.208", "N 2.461 5.262 13.218", "N -2.141 3.815 13.239", "N -0.286 6.019 13.265", "N -3.157 6.470 13.271", "N -5.026 4.305 13.284", "N 0.652 3.302 13.367", "Ta -2.520 2.156 14.495", "Ta -1.587 7.078 14.505", "Ta 1.281 6.540 14.507", "Ta -4.442 7.587 14.514", "Ta 4.060 5.908 14.516", "Ta 0.277 9.216 14.517", "Ta 4.932 3.209 14.528", "Ta -3.455 4.858 14.530", "Ta -0.629 4.371 14.557", "Ta -6.253 5.412 14.559", "Ta 0.287 1.673 14.591", "Ta 2.171 3.785 14.697", "N -3.151 6.501 15.994", "N -1.281 8.680 15.995", "N 1.558 8.141 16.000", "N -0.319 5.984 16.000", "N 5.303 4.864 16.004", "N -2.208 3.786 16.009", "N -5.023 4.315 16.011", "N -1.284 1.091 16.013", "N -5.976 7.057 16.031", "N 2.505 5.436 16.045", "N 3.427 2.683 16.055", "N 0.597 3.263 16.089", "Ta 0.294 9.225 17.424", "Ta -1.588 7.048 17.430", "Ta 1.237 6.510 17.432", "Ta -4.403 7.579 17.449", "Ta -6.278 5.417 17.451", "Ta -2.527 2.171 17.453", "Ta -3.465 4.871 17.456", "Ta 4.997 3.249 17.458", "Ta 4.063 5.959 17.465", "Ta -0.654 4.344 17.474", "Ta 0.289 1.629 17.479", "Ta 2.177 3.793 17.505", "N 1.551 8.134 18.843", "N -1.268 8.674 18.864", "N -0.341 5.976 18.869", "N -3.156 6.493 18.880", "N -1.262 1.104 18.882", "N 2.494 5.410 18.893", "N -5.978 7.042 18.896", "N 3.443 2.703 18.904", "N -5.042 4.327 18.908", "N 5.313 4.865 18.911", "N -2.216 3.806 18.917", "N 0.606 3.268 18.926", "Ta 0.317 9.251 20.282", "Ta 1.243 6.477 20.294", "Ta -4.402 7.584 20.320", "Ta -1.620 7.061 20.345", "Ta -6.312 5.417 20.385", "Ta -2.516 2.176 20.389", "Ta 2.190 3.766 20.399", "Ta 0.340 1.654 20.400", "Ta 4.037 5.917 20.400", "Ta -3.502 4.877 20.402", "Ta 5.021 3.206 20.403", "Ta -0.641 4.386 20.411", "N 1.466 8.096 21.562", "N -1.221 1.073 21.616", "N 5.325 4.849 21.649", "N -5.101 4.271 21.656", "N -2.223 3.815 21.657", "N -0.349 6.086 21.668", "N -1.121 8.677 21.718", "N -5.903 7.038 21.727", "N -3.159 6.540 21.750", "N 2.375 5.402 21.755", "N 3.455 2.626 21.770", "N 0.604 3.313 21.799", "Si 0.085 7.573 22.545", "Si -4.241 7.507 22.830", "Si 1.646 4.193 22.980", "Si -0.588 0.895 23.198", "Si 3.679 7.435 23.266", "Si 5.314 4.475 23.313", "Si -2.207 4.074 23.346", "Co -2.213 6.383 23.612", "Co -6.064 6.495 23.664", "Co 3.489 3.047 23.754", "Co 6.920 2.899 23.793", "Co 1.750 6.306 23.801", "Co -0.223 3.015 23.899", "Co -4.011 3.235 24.411", "Si -4.089 5.486 24.519", "Si 1.522 8.485 24.531", "Si -0.274 5.268 24.539", "Si 1.625 2.029 24.684", "Si -2.158 1.924 24.700", "Si -2.314 8.387 24.719", "Si 3.479 5.184 24.723"]}, "notes_on_the_results": {"doubts": ["For the parted cell our DFT code warned of unconfirmed_nonmagnetic_state (in r²SCAN and r²SCAN+rVV10).", "For the cell that is parted in the wire our DFT code warned of lost_moment (in PBEsol and RPBE).", "For the parted cell with a perfect face our DFT code warned of unconfirmed_nonmagnetic_state (in r²SCAN and r²SCAN+rVV10)."]}, "run_times": ["search for the interface's forms with the learned potentials PET-MAD-XS and PET-MAD, 3 runs (147 atoms): 1,028 to 1,482 s each on 16 vCPUs (AMD EPYC).", "r²SCAN relaxation of a bulk crystal, in our DFT code, 2 runs (2 to 12 atoms): 14 to 20 s each on 8 vCPUs (AMD EPYC).", "r²SCAN relaxation, in our DFT code, 8 runs (144 to 156 atoms): 150 to 382 s each on 16 vCPUs (AMD EPYC).", "r²SCAN relaxation, in our DFT code, 12 runs (147 to 189 atoms): 14 to 47 s each on one H200.", "anneals by molecular dynamics, and relaxations with a learned potential, and not DFT, 2 runs (147 to 156 atoms): 385 to 426 s each on one shared H100.", "r²SCAN relaxation, in our DFT code, 2 runs (156 to 189 atoms): 21 to 27 s each on one H100.", "r²SCAN single point, in our DFT code, 7 runs (147 to 189 atoms): 14 to 250 s each on one H200.", "search for the second interface's translation with the learned potential PET-MAD (189 atoms): 296 s on 8 vCPUs (AMD EPYC).", "r²SCAN+rVV10 relaxation of a bulk crystal, in our DFT code (12 atoms): 20 s on 8 vCPUs (AMD EPYC).", "r²SCAN+rVV10 single point, in our DFT code, 4 runs (189 atoms): 79 to 273 s each on one H200.", "PBEsol relaxation of a bulk crystal, in our DFT code (12 atoms): 17 s on 8 vCPUs (AMD EPYC).", "PBEsol single point, in our DFT code, 3 runs (189 atoms): 32 to 59 s each on one H200.", "RPBE relaxation of a bulk crystal, in our DFT code (12 atoms): 17 s on 8 vCPUs (AMD EPYC).", "RPBE single point, in our DFT code, 4 runs (189 atoms): 36 to 67 s each on one H200.", "PBEsol single point, in our DFT code (189 atoms): 46 s on one H100."]}